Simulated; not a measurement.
{"reaction": "Rh(hfac)(CO)2 + SiH(CH3)3 → RhH(CO)2 + Si(CH3)3(OC(CF3)(CHC(CF3)(O)))", "what": "Exchange of ligands in the gas: hfac on Rh changes places with H on the Si of SiH(CH3)3.", "abbreviations": {"hfac": "hexafluoroacetylacetonate, C5HO2F6"}, "about": "One reaction of two uncharged molecules in the gas. The first is a precursor for atomic layer or chemical vapour deposition, a fragment of one or the product of its earlier exchanges, and the other a co-reactant, etchant, by-product or radical that it may meet. Such reactions run where doses overlap, and are only analogues of those on a surface. The reaction was listed by rule, so the same pair may react faster in another way, and its molecules may never have been made. Each is taken as a monomer, though some, such as BH3 and many of Al's, dimerise. Formulas show which atoms are joined, and no multiple bonds.", "method": {"program": "PySCF 2.15.1, in Gaussian basis sets with density fitting. Elements beyond Kr have scalar-relativistic core potentials, and lighter ones no relativity.", "search": "The learned potential OrbMol-v2 searched each molecule's shapes, conformers and spins. It sought the path from random guesses with the bonds half made, and by drawing the free molecules together, and followed each saddle down on both sides. Isomers of one complex are taken to interconvert freely.", "structures": "The lowest few forms of each molecule and the lowest path's saddles were relaxed in ωB97X-D3(BJ), in def2-TZVP with def2-SVP on C and H. So were that path's intermediates, and the reactants' complex and the deepest one where the potential binds them by over 34 kJ/mol, in one whole spin. That functional also gave the harmonic vibrations (by finite differences), the dipoles, the Mayer bond orders and the Hirshfeld charges, whose free atoms are spherical, spin-restricted Hartree–Fock ones.", "energies": "Single points on those structures in def2-TZVPD, with no counterpoise correction. ωB97M-V is the main method, and each molecule has the spin that is lowest in it. Open shells are unrestricted, and so is a singlet saddle, pair's complex or molecule with a partly filled d shell, where ωB97X-D3(BJ) finds that lower. Those states were tested for stability only in that functional, from which the others start. The d⁰ molecules of Cr, Ru and Os were tested too, unless a doubt says otherwise, but are taken as open shells only where all four functionals prefer that by 8 kJ/mol or more, since exact exchange favours it. Other singlet molecules are restricted and untested. r²SCAN has no exact exchange, and usually puts barriers too low. Spin–orbit coupling is left out, but for the levels of free O, OH and halogen atoms, which are from separate first-order PBE0 runs in our DFT code.", "thermal_terms": "Ideal gases at 1 bar, of rigid rotors with unscaled harmonic vibrations, each in one conformer. The entropy of modes under about 100 cm⁻¹ is damped by Grimme's formula. All the methods share these terms.", "rates": "Transition-state theory from the free reactants over each saddle, with Eckart's tunnelling. That is in series with their meeting, as hard spheres 5 Å across, and with the products' parting, by detailed balance with such a meeting (or for a single product, with its falling apart at kT/h). They're forward rates, in the limit of high pressure, with any complex in a steady state. An error of 10 kJ/mol changes one eightfold at 300 °C. The shared entropies' error can be tenfold too, and isn't in the spread."}, "known_errors": ["Against measurements on small molecules, ωB97M-V missed three of our five marks. Its reaction enthalpies are off by 7 kJ/mol on average (8%) in 27 cases with no transition metal, which passed, and by 20 (24%) in 14 with one, which missed. Its 16 rates of abstraction are off threefold on average, which passed. Its 12 other rates are off twentyfold, and their changes between like cases by 106%, which missed. The worst are its only two of transition metals: Ti(NMe2)4 with NH3 is ten million times too slow, for no known reason, and Fe(CO)4 with H2, which changes spin, 20,000 times too fast. Its 20 activation energies are off by 7 kJ/mol (42%), which missed. In that order CCSD(T), which lacks that Ti case, is off by 6%, 16%, elevenfold, eightfold and 21%. Four more cases have no calculated rate. Nearly all the rates are of silanes and germanes, and none is of Mo, W, Ru, Rh or Ir, nor of an exchange between centres, a silylation, an addition to an oxo or a transfer of O.", "In 47 random cases with a rate, most of them small, a separate search from other random starts gave one over ten times higher in 1 (2%), by 300,000 times, and over ten times lower in 2.", "DFT refines only the potential's lowest saddle for a stage, unless that fails. "], "molecules": {"Rh(hfac)(CO)2": {"spin": "singlet", "reacting_bonds": ["Rh–O 2.05 Å, order 0.37; summed over that group's 2 donor atoms, 0.74"], "charges_e": ["Rh +0.25"], "dipole_D": 1.22, "symmetry_number": 2}, "SiH(CH3)3": {"spin": "singlet", "reacting_bonds": ["Si–H 1.49 Å, order 0.94"], "charges_e": ["Si +0.36"], "dipole_D": 0.64, "symmetry_number": 3}, "RhH(CO)2": {"spin": "singlet", "reacting_bonds": ["Rh–H 1.52 Å, order 0.92"], "charges_e": ["Rh +0.08"], "dipole_D": 1.56, "symmetry_number": 1}, "Si(CH3)3(OC(CF3)(CHC(CF3)(O)))": {"spin": "singlet", "reacting_bonds": ["Si–O 1.71 Å, order 0.89; summed over that group's 2 donor atoms, 0.92"], "charges_e": ["Si +0.45"], "dipole_D": 2.38, "symmetry_number": 1}}, "reaction_enthalpy_at_298_K_kJ_mol": {"ωB97M-V": 78.1, "PW6B95-D3(BJ)": 82.7, "PBE0-D3(BJ)": 88.5, "r²SCAN-D4": 104.5, "range": "26.4 kJ/mol, 30% of their mean size", "signs": "agree"}, "of_which_zero_point_kJ_mol": -6.7, "reaction_entropy_at_298_K_J_mol_K": 43.8, "ωB97M-V_reaction_free_energy_at_1_bar_kJ_mol": {"100 °C": 62.1, "200 °C": 58.1, "300 °C": 54.0, "400 °C": 50.0}, "paths": [{"whole_spin": "singlet", "tries": 176, "path": "The lowest found. A lower one may exist.", "stages": [{"saddle_between": "the reactants' complex and the products' complex, by descents on the potential, whose saddle is like this one", "imaginary_mode_cm-1": "148i", "enthalpy_over_the_free_reactants_at_298_K_kJ_mol": {"ωB97M-V": 88.9, "PW6B95-D3(BJ)": 91.4, "PBE0-D3(BJ)": 95.7, "r²SCAN-D4": 98.8, "range": "9.9 kJ/mol, 11% of their mean size", "signs": "agree"}, "of_which_zero_point_kJ_mol": 1.5, "entropy_at_298_K_J_mol_K": -173.8, "parting": ["Rh–O 2.08 Å, order 0.22; summed over that group's 2 donor atoms, 0.26", "Si–H 1.74 Å, order 0.40"], "forming": ["Rh–H 1.65 Å, order 0.49", "Si–O 2.12 Å, order 0.34; summed over that group's 2 donor atoms, 0.40"], "other_bonds_between_the_two": ["Rh–Si 2.87 Å, order 0.20"], "charge_on_the_first_reactants_atoms_e": -0.05, "structure_Å": "Rh 0.00 0.00 0.00; C -0.67 1.59 -0.65; O -1.11 2.56 -1.06; C 1.81 0.51 -0.39; O 2.88 0.82 -0.61; O 0.33 -1.85 0.89; C 1.17 -2.71 0.37; C 1.16 -3.25 -0.87; H 1.95 -3.94 -1.16; C 0.14 -2.91 -1.85; O -0.88 -2.27 -1.64; C 0.42 -3.40 -3.30; F -0.58 -3.09 -4.13; F 1.55 -2.85 -3.76; F 0.57 -4.74 -3.30; C 2.29 -3.07 1.36; F 2.99 -1.97 1.68; F 1.77 -3.57 2.50; F 3.14 -3.98 0.87; C -3.46 -1.74 0.29; H -4.18 -2.48 0.69; H -3.40 -1.88 -0.80; H -3.86 -0.73 0.48; Si -1.77 -1.98 1.08; H -1.55 -0.42 0.36; C -1.57 -3.85 1.05; H -1.51 -4.27 0.04; H -2.48 -4.25 1.52; H -0.71 -4.20 1.64; C -1.77 -1.38 2.84; H -2.48 -1.99 3.42; H -2.08 -0.33 2.91; H -0.78 -1.48 3.30"}], "lowest_complexes_found": [{"what": "the products' complex", "enthalpy_over_the_free_reactants_at_298_K_kJ_mol": {"ωB97M-V": 15.9, "PW6B95-D3(BJ)": 22.3, "PBE0-D3(BJ)": 24.0, "r²SCAN-D4": 23.5, "range": "8.1 kJ/mol, 38% of their mean size", "signs": "agree"}, "entropy_at_298_K_J_mol_K": -158.4, "parting": ["Rh–O 2.16 Å, order 0.20", "Si–H 3.67 Å, order 0.00"], "forming": ["Rh–H 1.61 Å, order 0.79", "Si–O 1.72 Å, order 0.84"], "other_bonds_between_the_two": ["C–H 2.19 Å, order 0.13"], "charge_on_the_first_reactants_atoms_e": -0.1}]}], "rates": {"°C": [100, 200, 300, 400], "log10_rate_constant_cm3_per_molecule_and_s": {"ωB97M-V": [-28.1, -25.4, -23.6, -22.4], "PW6B95-D3(BJ)": [-28.4, -25.7, -23.9, -22.6], "PBE0-D3(BJ)": [-29.0, -26.2, -24.3, -22.9], "r²SCAN-D4": [-29.5, -26.5, -24.5, -23.2], "range": [1.4, 1.1, 0.9, 0.8]}, "ωB97M-V_log10_chance_per_collision": [-18.5, -15.9, -14.2, -13.0], "ωB97M-V_limited_at_300_°C_by": "a saddle", "ωB97M-V_tunnelling_factor_at_the_highest_saddle": [1.0, 1.0, 1.0, 1.0]}, "run_times": ["search over shapes, conformers and spins, with the learned potential OrbMol-v2, 3 runs (6 to 19 atoms): 17 to 76 s each on 4 vCPUs (AMD EPYC, Intel Xeon).", "ωB97X-D3(BJ) relaxations and vibrations, and single points in four functionals, in PySCF, 2 runs (19 to 27 atoms): 2,607 to 2,867 s each on 32 vCPUs (AMD EPYC, Intel Xeon).", "ωB97X-D3(BJ) relaxations and vibrations, and single points in four functionals, in PySCF (14 atoms): 213 s on 4 vCPUs (AMD EPYC).", "ωB97X-D3(BJ) relaxations and vibrations, and single points in four functionals, in PySCF (6 atoms): 927 s on 16 vCPUs (AMD EPYC).", "search over shapes, conformers and spins, with the learned potential OrbMol-v2 (27 atoms): 157 s on 16 vCPUs (AMD EPYC).", "search for a reaction's path, with the learned potential OrbMol-v2, 2 runs (33 atoms): 2,678 to 3,416 s each on 16 vCPUs (AMD EPYC).", "ωB97X-D3(BJ) saddle search and vibrations, and single points in four functionals, in PySCF (33 atoms): 10,063 s on 32 vCPUs (AMD EPYC).", "ωB97X-D3(BJ) relaxation of a complex, its vibrations, and single points in four functionals, in PySCF (33 atoms): 16,785 s on 32 vCPUs (AMD EPYC)."]}